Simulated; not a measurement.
{"what": "the Y 3d XPS line, atom by atom", "series": ["the Y 3d line in this stack, by the atom's bonds and depth, with typical atoms of the commonest and the most unlike bondings"], "stack": "amorphous Y₂O₃ on amorphous SiO₂", "model": "The clean cell has 205 atoms and is 11.0 × 11.0 Å in the plane. It repeats 12 Å of amorphous Y₂O₃ and 13 Å of amorphous SiO₂, with no vacuum. The periodic stack has 12 Å of amorphous Y₂O₃ and 13 Å of amorphous SiO₂, with two abrupt interfaces and no hydrogen. Both glasses were melted and quenched together, with walls to keep their cations from mixing, on the learned potential NEP89, and then annealed on the learned potential PET-MAD, while a restraint kept the layers from polarising along the normal. This one was chosen from 8 that r²SCAN relaxed, by their energies, gaps, built-in fields and odd coordinations. r²SCAN aged it by keeping whichever of 770 local disturbances lowered it, and relaxed its atoms and its period at a fixed area. The disorder of so small a cell leaves a built-in field of about 0.5 V/nm in the amorphous Y₂O₃, in r²SCAN. It is one model of many possible local structures.", "method": "XPS binding energies by ΔSCF in VASP 6.6.1, with plane waves to 420 eV and PAW potentials, in the screened hybrid HSE06, the meta-GGA r²SCAN and the GGA PBEsol, each self-consistent. A binding energy is the total energy with one core electron taken from one atom, less the ground state's, with the atoms held. The valence electrons relax about the hole. The hole is spherical and has no spin, and the other core electrons are frozen, so there are no multiplets, spin–orbit splittings, satellites or widths. The structures were relaxed beforehand in our DFT code's HSE06. The runs have the one k-point (¼, ¼, ¼). The electron leaves the cell, and the hole's periodic images are removed by this study's own solution of Komsa and Pasquarello's model, with the layers' calculated optical permittivities. That leaves a lone hole at its nearest interface, with the thick layer on each side going on for ever, and with any layer of under 8.5 Å between them as it is. No layer has free carriers. The PAW files are O, Si_GW and Y_sv. VASP's warning from BRMIX comes once, as a charged cell's run starts from neutral atoms' densities, and is harmless there. Where mixing didn't settle, a run went on by direct minimisation, and any error from FEXCP is that first try's.", "known_errors": "Against measurements, this study's HSE06 values (r²SCAN's at metals) were off on average by 0.32 eV (28.4%) in 55 shifts of atoms at interfaces or defects (with the right sign in 50 of the 51 of 0.3 eV or more), 0.33 eV (12.1%) in 16 shifts between layers (with the right sign in 16 of the 16 of 0.3 eV or more) and 0.42 eV (42% of a typical shift of 1 eV) in 38 lines counted from another element's or from a metal's Fermi level. Our marks are 25% with nine right signs in ten for each of the first two groups, and 0.5 eV for the third. By those, the first misses. Without GeO₂'s values, whose miss led us to change Ge's PAW file, the first group was 0.29 eV (26.6%) off, and the first misses. 49 more measured values have no calculated one. A measured peak's assignment to a bonding is itself often inferred, and some were measured on another shell, as Ga's and Ge's 3d. As a test of the frozen core, HSE06's shifts between gas molecules were set against all-electron ΔSCF in PySCF: Y 3d was, in one shift, 0.09 eV (8%) too large. In r²SCAN, a cell of twice the area moved six shifts in three clean stacks by up to 0.04 eV (4% of a shift of 1 eV), and a 4 × 4 mesh of k-points by up to 0.01. A shift between two layers includes this model's interface dipole. Its error can only be judged from the band offsets, which have the functional's own error too.", "conventions": "A shift is positive where the binding energy is higher, and counts from a layer's mean line in the clean stack: Y 3d from that of the amorphous Y₂O₃. A mean line is that of the layer's regular inner atoms, with their mean initial state and the mean screening of up to three of them. A shift's initial-state part is that of the core's Kohn–Sham level in the ground state, and its final-state part is the rest, which comes from how the hole is screened. Each binding energy is calculated as a difference from the same line in a gas. A shift uses no measured value. The valence edge of amorphous Y₂O₃ is its bulk's, at the layer's middle in the clean stack, in each functional's own bands, and a crystal's includes spin–orbit coupling. Its distance from this cell's last filled level is our DFT code's, with r²SCAN's for PBEsol. A measurement from the Fermi level is higher by that level's height over the edge. An IAO charge is an atom's charge in our DFT code's intrinsic atomic orbitals, in HSE06, without the hole. Atoms keep their numbers in the clean stack. A depth counts from the plane that divides two layers, which an interface's own atoms can lie on either side of. Interface 1 is amorphous Y₂O₃ under amorphous SiO₂. Interface 2 is amorphous Y₂O₃ over amorphous SiO₂.", "mean_lines": [{"line": "Y 3d", "layer": "amorphous Y₂O₃", "inner_atoms": 20, "of_which_a_hole_counts_in_the_mean": 3, "shift_eV": "the zero", "Y 3d binding energy from the valence edge of amorphous Y₂O₃, less that of gaseous YF₃ from the vacuum, eV": {"HSE06": -11.47, "r²SCAN": -10.68, "PBEsol": -10.44}, "standard_deviation_of_their_initial_state_shifts_in_PBEsol_eV": 0.36, "slope_of_the_layer's_initial_state_shifts_along_z_in_PBEsol_eV_per_nm": 0.64, "part of the line that is screening by the other layers, in the continuum model, eV": 0.06}], "atoms_with_a_hole": [{"atom": "Y9", "place": "5.1 Å into the amorphous Y₂O₃ from interface 1", "bonds_angstrom": {"O176": 2.175, "O175": 2.258, "O72": 2.324, "O79": 2.358, "O145": 2.381, "O143": 2.418}, "iao_charge": 1.23, "Y 3d shift, eV": {"HSE06": 0.02, "r²SCAN": 0.03, "PBEsol": 0.02}, "parts_of_PBEsol's_shift_eV": {"initial_state": 0.04, "final_state": -0.02}}, {"atom": "Y14", "place": "3.2 Å into the amorphous Y₂O₃ from interface 1", "bonds_angstrom": {"O69": 2.295, "O201": 2.33, "O144": 2.356, "O198": 2.36, "O146": 2.442, "O60": 2.5, "O84": 2.549}, "iao_charge": 1.31, "Y 3d shift, eV": {"HSE06": 0.73}, "parts_of_PBEsol's_shift_eV": {"final_state": -0.02}}, {"atom": "Y18", "place": "0.5 Å into the amorphous Y₂O₃ from interface 1", "bonds_angstrom": {"O87": 2.114, "O178": 2.252, "O68": 2.313, "O69": 2.334, "O164": 2.44, "O45": 2.531, "O99": 2.788, "O171": 2.937}, "iao_charge": 1.29, "parts_of_PBEsol's_shift_eV": {"initial_state": 0.55, "final_state": 0.11}}, {"atom": "Y11", "place": "0.3 Å into the amorphous SiO₂ from interface 2", "bonds_angstrom": {"O97": 2.166, "O154": 2.223, "O73": 2.24, "O197": 2.283, "O137": 2.29, "O166": 2.453}, "iao_charge": 1.36, "parts_of_PBEsol's_shift_eV": {"initial_state": 0.28, "final_state": 0.38}}, {"atom": "Y6", "place": "0.5 Å into the amorphous Y₂O₃ from interface 2", "bonds_angstrom": {"O46": 2.13, "O90": 2.178, "O153": 2.216, "O51": 2.34, "O142": 2.373, "O159": 2.666}, "iao_charge": 1.33, "parts_of_PBEsol's_shift_eV": {"initial_state": 0.75, "final_state": 0.14}}, {"atom": "Y13", "place": "2.1 Å into the amorphous Y₂O₃ from interface 2", "bonds_angstrom": {"O188": 2.136, "O150": 2.176, "O205": 2.233, "O86": 2.237, "O181": 2.323}, "iao_charge": 1.26, "parts_of_PBEsol's_shift_eV": {"initial_state": 0.35, "final_state": 0.11}}, {"atom": "Y26", "place": "2.8 Å into the amorphous Y₂O₃ from interface 2", "bonds_angstrom": {"O177": 2.247, "O50": 2.261, "O179": 2.266, "O137": 2.291, "O150": 2.386, "O197": 2.451, "O86": 2.64}, "iao_charge": 1.25, "Y 3d shift, eV": {"HSE06": 0.01, "r²SCAN": 0.03, "PBEsol": 0.02}, "parts_of_PBEsol's_shift_eV": {"initial_state": -0.04, "final_state": 0.06}}, {"atom": "Y39", "place": "3.6 Å into the amorphous Y₂O₃ from interface 2", "bonds_angstrom": {"O158": 2.138, "O50": 2.23, "O90": 2.301, "O197": 2.415, "O204": 2.427, "O96": 2.451}, "iao_charge": 1.27, "Y 3d shift, eV": {"HSE06": 0.23, "r²SCAN": 0.23, "PBEsol": 0.23}, "parts_of_PBEsol's_shift_eV": {"initial_state": 0.22, "final_state": 0.01}}, {"atom": "Y27", "place": "5.4 Å into the amorphous Y₂O₃ from interface 2", "bonds_angstrom": {"O158": 2.174, "O177": 2.224, "O50": 2.234, "O168": 2.284, "O198": 2.332, "O169": 2.395}, "iao_charge": 1.16, "Y 3d shift, eV": {"HSE06": -0.38, "r²SCAN": -0.35, "PBEsol": -0.34}, "parts_of_PBEsol's_shift_eV": {"initial_state": -0.35, "final_state": 0.01}}], "agreement_of_the_functionals_on_those_shifts": {"margin": 0.1, "all methods": {"on_each_atom's_sign": {"agree": 7, "disagree": 0, "too_close_to_tell": 2}, "on_each_pair's_order": {"agree": 32, "disagree": 0, "too_close_to_tell": 4}}, "r²SCAN against HSE06": {"on_each_atom's_sign": {"agree": 7, "disagree": 0, "too_close_to_tell": 2}, "on_each_pair's_order": {"agree": 32, "disagree": 0, "too_close_to_tell": 4}, "mean_difference": -0.00556, "mean_absolute_difference_as_percent_of_the_mean_size": 4.0, "mean_absolute_difference_in_changes_between_atoms_as_percent_of_their_mean_size": 5.0}, "PBEsol against HSE06": {"on_each_atom's_sign": {"agree": 7, "disagree": 0, "too_close_to_tell": 2}, "on_each_pair's_order": {"agree": 32, "disagree": 0, "too_close_to_tell": 4}, "mean_difference": -0.0267, "mean_absolute_difference_as_percent_of_the_mean_size": 7.9, "mean_absolute_difference_in_changes_between_atoms_as_percent_of_their_mean_size": 8.8}}, "PBEsol's initial-state shifts of all the Y atoms, with no hole": [{"layer": "amorphous Y₂O₃", "bonded_to": "five O", "atoms": 8, "mean_eV": 0.08, "range_eV": [-0.63]}, {"layer": "amorphous Y₂O₃", "bonded_to": "six O", "atoms": 21, "mean_eV": 0.16, "range_eV": [-0.54, 0.75]}, {"layer": "amorphous Y₂O₃", "bonded_to": "seven O", "atoms": 10, "mean_eV": 0.26, "range_eV": [-0.47, 0.98]}, {"layer": "amorphous Y₂O₃", "bonded_to": "eight O", "atoms": 1, "mean_eV": 0.55}], "median minutes for one hole on 32 CPUs, with each functional starting from the last one's orbitals": {"PBEsol": 3.2, "r²SCAN": 4.5, "HSE06": 21.4}, "run_times": ["single points of the ground state in VASP, in PBEsol, then r²SCAN, then HSE06 (205 atoms): 2,693 s on 32 vCPUs (AMD EPYC).", "single points with a core hole in VASP, in PBEsol, then r²SCAN, then HSE06, 9 runs (205 atoms): 1,218 to 4,133 s each on 32 vCPUs (AMD EPYC, Intel Xeon)."]}